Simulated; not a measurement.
{"material": "Cmcm NbB(111) on Cmcm Ta₃N₅(001)", "family": "metals on semiconductors and insulators", "design": {"substrate": "Ta3N5", "film": "NbB", "fit": 1}, "method": "One abrupt interface between two stoichiometric slabs in vacuum, at 0 K, with the film strained to the substrate. Indices are on the axes of each space group's standard setting. Each crystal was relaxed beforehand in r²SCAN+rVV10 in VASP. The learned potential PET-MAD ranked its faces and endings, and with D3 chose the arrangement, and but for magnetic metals and some other magnets set the film's thinning and inner displacements and each slab's far face, which DFT holds as they are. r²SCAN+rVV10 in our DFT code (PAW, 480 eV, dipole correction) relaxed up to 6 Å on each side of the interface, and the same atoms of each slab alone, for up to three pairs of endings. The values are those of the pair with the highest work of separation less the cost of its two cuts, which is the potential's less what the bare slabs gain in DFT. Band edges are those of the unstrained bulk crystals in HSE06, plus any spin–orbit shift from r²SCAN in VASP, lined up by the atoms' potentials in each slab's middle, and followed to the interface along any field there.", "check_against_measurements": {"summary": "The barriers were compared with published measurements on 249 pairs, whatever face was measured and with a pair's two barriers related by its measured gap, and were 0.45 eV off for electrons and 0.53 for holes (root mean square), with the largest misses on wide gaps. Their differences between two substrates under one metal beat predicting none, though for electrons only narrowly without the gaps of over 5 eV, but those between two metals on one substrate didn't: they were 0.44 eV off against 0.38, though 70% of those measured at 0.2 eV or more had the right sign. The works were compared with those of 62 pairs, mostly from liquid drops on ceramics or glass and then raised by 28% (the median by which the solid metals' calculated surface energies exceed their liquids' measured surface tensions), and were 0.76 J/m² too high on average, most of all on nitrides, SiC and diamond, and their differences were worse than predicting none (1.04 against 0.54 J/m²). The dipole is unchecked. Where two metals' barriers were calculated to differ by 0.65 eV or more, the measured difference was typically a third of that, so a ranking of metals is the calculation's, and may not hold in real contacts. The 25 electron barriers that were calculated at 0.6 eV or less, with 1.5 eV or more for holes, were 0.5 eV too low on average. About a fifth of the library was added after this comparison: most of its magnets, ordered alloys and semimetals, every crystal of over 24 atoms, and those with Pr, Nd or a noble gas. Eleven electron barriers with those metals, seven of them Cr's, were then 0.77 eV off, or 0.43 without Cr on BN, which was 2.2 eV too low. Three more were stopped unfinished.", "properties": {"electron barrier": {"bar": "missed, with an error in a change of substrate of 0.63 eV, against a bar of 0.40 and 1.31 for predicting no change", "least_change_taken_as_resolved": "0.65 eV"}, "hole barrier": {"bar": "missed, with an error in a change of substrate of 0.80 eV, against a bar of 0.40 and 1.71 for predicting no change", "least_change_taken_as_resolved": "0.8 eV"}}, "failed": {"a barrier's change between two metals on one substrate": "an error of 0.44 eV, against a bar of 0.40 and 0.38 for predicting no change", "work of separation": "an error in a change of 1.04 J/m², against a bar of 0.45 and 0.54 for predicting no change"}}, "known_limit": "Against measurements of liquid metals on crystals with a gap, this method's works of separation did worse than predicting no change. They are those of ideal, clean faces, and can be many times the measured ones, above all on diamond, SiC and nitrides. Our DFT code often warns that a k-mesh, which is shifted off Γ, lacks the crystal's symmetry. For 107 bulk crystals with that warning, the HSE06 gaps were within 0.1 eV of VASP's. Its effect on the slabs is untested.", "warnings": ["Nothing tests how far the two crystals would react in time, or whether this interface could be grown. Other faces, endings or oxygen contents can give very different values."], "caution": "Some of these results are doubtful; see the notes after them.", "substrate": {"formula": "Ta3N5", "space_group": "Cmcm", "lattice_lengths_A": [3.874, 10.24, 10.272], "face": "(001)", "cells_in_the_ending": 1, "outer_planes_before_relaxing": "TaN, N at 0.6 Å, TaN at 2.0 Å", "on_the_relaxed_bare_face": "each element's outermost atom lies at a depth of 0.0 Å for N and 0.2 Å for Ta", "hse06_gap_eV": 2.24, "r2scan_rvv10_gap_without_spin_orbit_coupling_eV": 1.58, "spin_orbit_coupling_included": true, "bare_ionisation_energy_eV": 5.39, "bare_electron_affinity_eV": 3.16}, "film": {"formula": "NbB", "space_group": "Cmcm", "lattice_lengths_A": [3.292, 8.725, 3.164], "face": "(111)", "cells_in_the_ending": 1, "outer_planes_before_relaxing": "NbB, NbB at 0.7 Å, NbB at 2.3 Å, NbB at 3.0 Å", "on_the_relaxed_bare_face": "each element's outermost atom lies at a depth of 0.0 Å for B and 0.1 Å for Nb", "note": "The lattice lengths are the unstrained crystal's, and the bare levels the strained film's.", "bare_work_function_eV": 4.18}, "fit": "4 cells of NbB(111) on 4 of Ta₃N₅(001), with [11-2] along [1-10], in 79.3 Å² and 256 atoms; the film is strained by −0.4% and −3.3% in the plane and +0.8% along its normal", "values": {"electron_barrier_eV": 0.16, "hole_barrier_eV": 2.07, "work_of_separation_J_per_m2": 3.27, "shortest_distance_across_A": 1.51, "interface_dipole_eV": 0.86}, "standard_errors": {"electron_barrier_eV": 0.2, "hole_barrier_eV": 0.2, "interface_dipole_eV": 0.2}, "definitions": {"electron_barrier_eV": "The substrate's conduction edge less the Fermi level.", "hole_barrier_eV": "The Fermi level less the substrate's valence edge.", "work_of_separation_J_per_m2": "The energy to part the interface into two relaxed slabs, with the film still strained.", "shortest_distance_across_A": "The shortest distance between an atom of the substrate and one of the film.", "interface_dipole_eV": "How far joining raises the film's levels against the substrate's, from where a common vacuum level puts them.", "standard_errors": "Rough allowances for tied endings, a field in a slab, charge in r²SCAN's bands or a semimetal's gap on the k-mesh. They aren't statistical, and leave out the method's own error."}, "search": ["the learned potential PET-MAD, with D3's dispersion, relaxed 32 placings, and has a work of separation of 3.54 J/m² for this one", "Ta₃N₅ ends, before relaxing and in one cell of its face, in TaN, N at 0.6 Å, TaN at 2.0 Å", "NbB ends, before relaxing and in one cell of its face, in NbB, NbB at 0.7 Å, NbB at 2.3 Å, NbB at 3.0 Å"], "other_endings": [], "bonding": "shortest distance across 1.51 Å (B–N, the film's atom first); contacts within 1.17 times their covalent radii and 0.7 Å of both atoms' shortest: B–N 1.3 per nm² at 1.51 Å, Nb–N 12.6 per nm² at 2.07–2.59 Å, B–Ta 6.3 per nm² at 2.16–2.58 Å, Nb–Ta 1.3 per nm² at 2.77 Å", "structure": {"cell_A": [[-1.937, 5.12, 0.0], [-13.559, -5.12, 0.0], [0.0, 0.0, 51.2]], "symbols": "Ta N N Ta N N N Ta Ta N N Ta N N N Ta Ta N N Ta N N N Ta Ta N N Ta N N N Ta Ta N N Ta N N N Ta Ta N N Ta N N N Ta Ta N N Ta N N N Ta Ta N N Ta N N N Ta Ta N N Ta N N N Ta Ta N N Ta N N N Ta Ta N N Ta N N N Ta Ta N N Ta N N N Ta Ta N N Ta N N N Ta Ta N N Ta N N N Ta Ta N N Ta N N N Ta Ta N N Ta N N N Ta Ta N N Ta N N N Ta Ta N N Ta N N N Ta Ta N N Ta N N N Ta Ta N N Ta N N N Ta B Nb Nb B B Nb Nb B B Nb Nb B B Nb Nb B B Nb Nb B B Nb Nb B B Nb Nb B B Nb Nb B B Nb Nb B B Nb Nb B B Nb Nb B B Nb Nb B B Nb Nb B B Nb Nb B B Nb Nb B B Nb Nb B B Nb Nb B B Nb Nb B B Nb Nb B B Nb Nb B B Nb Nb B B Nb Nb B B Nb Nb B B Nb Nb B", "substrate_atoms": 160, "positions_from_the_learned_potential_A": [[-7.75, 1.46, 7.08], [-9.69, 2.02, 6.81], [-7.75, -0.3, 7.54], [-7.75, -1.88, 8.64], [-7.75, 2.51, 8.75], [-7.75, -0.46, 10.15], [-9.69, 1.99, 10.55], [-7.75, 1.38, 10.75], [-7.75, -1.37, 11.96], [-5.81, -1.96, 12.1], [-7.75, 0.48, 12.57], [-7.75, 2.02, 13.91], [-7.75, -2.43, 13.91], [-7.75, 0.48, 15.26], [-5.81, -1.96, 15.72], [-7.75, -1.37, 15.86], [-7.75, 1.37, 17.1], [-9.69, 1.96, 17.24], [-7.75, -0.48, 17.71], [-7.75, -2.02, 19.05], [-7.75, 2.43, 19.05], [-7.75, -0.48, 20.39], [-9.69, 1.96, 20.86], [-7.75, 1.37, 21.0], [-7.75, -1.37, 22.23], [-5.81, -1.96, 22.37], [-7.75, 0.48, 22.84], [-7.75, 2.02, 24.19], [-7.75, -2.43, 24.19], [-7.75, 0.48, 25.53], [-5.81, -1.96, 26.0], [-7.75, -1.37, 26.14], [-7.72, 1.44, 27.32], [-9.7, 2.06, 27.49], [-7.72, -0.3, 28.37], [-7.77, -2.05, 29.46], [-7.78, 2.61, 29.1], [-7.87, -0.99, 31.33], [-9.49, 1.23, 30.56], [-7.55, 0.85, 30.27], [-3.88, 1.46, 7.08], [-5.81, 2.02, 6.81], [-3.88, -0.3, 7.54], [-5.81, 3.24, 8.64], [-3.87, 2.51, 8.75], [-3.87, -0.46, 10.15], [-5.81, 1.99, 10.55], [-3.87, 1.38, 10.75], [-3.87, -1.37, 11.96], [-3.87, 3.16, 12.1], [-3.87, 0.48, 12.57], [-3.87, 2.02, 13.91], [-5.81, 2.69, 13.91], [-3.87, 0.48, 15.26], [-3.87, 3.16, 15.72], [-3.87, -1.37, 15.86], [-3.87, 1.37, 17.1], [-5.81, 1.96, 17.24], [-3.87, -0.48, 17.71], [-5.81, 3.1, 19.05], [-3.87, 2.43, 19.05], [-3.87, -0.48, 20.39], [-5.81, 1.96, 20.86], [-3.87, 1.37, 21.0], [-3.87, -1.37, 22.23], [-3.87, 3.16, 22.37], [-3.87, 0.48, 22.84], [-3.87, 2.02, 24.19], [-5.81, 2.69, 24.19], [-3.87, 0.48, 25.53], [-3.87, 3.16, 26.0], [-3.87, -1.37, 26.14], [-3.89, 1.41, 27.31], [-5.82, 1.99, 27.5], [-3.84, -0.41, 27.93], [-5.92, 3.31, 29.35], [-3.95, 2.65, 29.25], [-4.38, -0.31, 30.63], [-6.1, 2.0, 30.96], [-4.01, 1.59, 30.99], [-13.56, -3.66, 7.08], [-1.94, 2.02, 6.81], [-1.94, 4.82, 7.54], [-1.94, 3.24, 8.64], [-13.56, -2.61, 8.75], [-1.94, 4.66, 10.15], [-1.94, 1.99, 10.55], [-13.56, -3.74, 10.75], [-1.94, 3.75, 11.96], [-13.56, -1.96, 12.1], [-13.56, -4.64, 12.57], [-13.56, -3.1, 13.91], [-1.94, 2.69, 13.91], [-13.56, -4.64, 15.26], [-13.56, -1.96, 15.72], [-1.94, 3.75, 15.86], [-13.56, -3.75, 17.1], [-1.94, 1.96, 17.24], [-1.94, 4.64, 17.71], [-1.94, 3.1, 19.05], [-13.56, -2.69, 19.05], [-1.94, 4.64, 20.39], [-1.94, 1.96, 20.86], [-13.56, -3.75, 21.0], [-1.94, 3.75, 22.23], [-13.56, -1.96, 22.37], [-13.56, -4.64, 22.84], [-13.56, -3.1, 24.19], [-1.94, 2.69, 24.19], [-13.56, -4.64, 25.53], [-13.56, -1.96, 26.0], [-1.94, 3.75, 26.14], [-13.55, -3.79, 27.34], [-1.94, 1.92, 27.47], [-1.89, 4.6, 27.99], [-1.91, 2.98, 29.3], [-13.54, -2.81, 29.27], [-1.75, 4.28, 30.73], [-2.0, 1.49, 30.94], [-13.51, -4.07, 30.91], [-11.62, 1.46, 7.08], [-11.63, -3.1, 6.81], [-11.62, -0.3, 7.54], [-11.62, -1.88, 8.64], [-9.69, -2.61, 8.75], [-11.62, -0.46, 10.15], [-11.62, -3.13, 10.55], [-11.62, 1.38, 10.75], [-11.62, -1.37, 11.96], [-9.69, -1.96, 12.1], [-11.62, 0.48, 12.57], [-9.69, -3.1, 13.91], [-11.62, -2.43, 13.91], [-11.62, 0.48, 15.26], [-9.69, -1.96, 15.72], [-11.62, -1.37, 15.86], [-11.62, 1.37, 17.1], [-11.62, -3.16, 17.24], [-11.62, -0.48, 17.71], [-11.62, -2.02, 19.05], [-9.69, -2.69, 19.05], [-11.62, -0.48, 20.39], [-11.62, -3.16, 20.86], [-11.62, 1.37, 21.0], [-11.62, -1.37, 22.23], [-9.69, -1.96, 22.37], [-11.62, 0.48, 22.84], [-9.69, -3.1, 24.19], [-11.62, -2.43, 24.19], [-11.62, 0.48, 25.53], [-9.69, -1.96, 26.0], [-11.62, -1.37, 26.14], [-11.6, 1.39, 27.36], [-11.61, -3.16, 27.48], [-11.56, -0.44, 28.13], [-11.59, -2.11, 29.36], [-9.65, -2.67, 29.27], [-11.91, -1.14, 31.07], [-11.49, -3.79, 30.72], [-11.49, 0.75, 30.71], [-14.04, -2.72, 44.39], [-12.03, -3.97, 44.3], [-12.31, -1.15, 43.76], [-14.7, -1.18, 43.74], [-11.6, -2.82, 42.27], [-13.99, -2.86, 42.05], [-14.26, 0.0, 41.62], [-12.28, -1.31, 41.42], [-13.54, -1.66, 40.03], [-11.57, -2.98, 39.85], [-11.83, -0.13, 39.38], [-14.22, -0.15, 39.19], [-11.11, -1.8, 37.81], [-13.5, -1.83, 37.63], [-11.83, -4.1, 37.16], [-11.8, -0.29, 36.99], [-13.05, -0.63, 35.56], [-11.08, -1.93, 35.42], [-13.76, -2.91, 34.99], [-11.78, -4.23, 34.74], [-10.61, -0.72, 33.48], [-12.97, -0.71, 33.05], [-2.09, 3.35, 32.56], [-13.66, -3.0, 32.82], [-4.84, 3.68, 44.39], [-2.83, 2.43, 44.3], [-1.17, 0.13, 43.76], [-3.56, 0.1, 43.74], [-2.4, 3.58, 42.27], [-4.79, 3.54, 42.05], [-3.12, 1.28, 41.62], [-1.15, -0.03, 41.42], [-2.41, -0.38, 40.03], [-2.37, 3.42, 39.85], [-0.69, 1.15, 39.38], [-3.08, 1.13, 39.19], [-1.91, 4.6, 37.81], [-2.36, -0.55, 37.63], [-2.62, 2.3, 37.15], [-0.65, 0.98, 36.98], [-1.9, 0.63, 35.58], [-1.87, 4.46, 35.37], [-4.54, 3.45, 34.95], [-2.57, 2.13, 34.74], [-13.02, -4.56, 33.39], [-1.9, 0.51, 33.11], [-4.53, -0.65, 32.63], [-4.38, 3.3, 32.69], [-7.26, -0.16, 44.39], [-5.25, -1.41, 44.3], [-5.53, 1.41, 43.76], [-7.92, 1.38, 43.74], [-4.83, -0.26, 42.27], [-7.21, -0.3, 42.05], [-7.48, 2.56, 41.62], [-5.5, 1.25, 41.42], [-6.77, 0.9, 40.03], [-4.79, -0.42, 39.85], [-5.05, 2.43, 39.38], [-7.44, 2.41, 39.19], [-4.33, 0.76, 37.81], [-6.72, 0.73, 37.63], [-5.04, -1.54, 37.14], [-5.01, 2.26, 36.96], [-6.26, 1.89, 35.58], [-4.29, 0.58, 35.38], [-6.97, -0.4, 34.89], [-5.0, -1.75, 34.72], [-3.85, 1.76, 33.37], [-6.22, 1.7, 33.08], [-9.01, 0.74, 32.66], [-6.91, -0.64, 32.48], [-11.62, 1.12, 44.39], [-9.61, -0.13, 44.3], [-7.95, -2.43, 43.76], [-10.34, -2.46, 43.74], [-9.18, 1.02, 42.27], [-11.57, 0.98, 42.05], [-9.9, -1.28, 41.62], [-7.92, -2.59, 41.42], [-9.19, -2.94, 40.03], [-9.15, 0.86, 39.85], [-7.47, -1.41, 39.38], [-9.86, -1.43, 39.19], [-8.69, 2.04, 37.81], [-9.14, -3.11, 37.63], [-9.4, -0.26, 37.17], [-7.42, -1.56, 36.96], [-8.68, -1.92, 35.59], [-8.65, 1.87, 35.39], [-11.36, 0.93, 35.01], [-9.36, -0.4, 34.78], [-6.25, -2.12, 33.36], [-8.68, -2.01, 33.17], [-11.36, -2.93, 32.65], [-11.29, 0.9, 32.84]], "relaxed_positions_A": [[-7.75, 1.46, 7.08], [-9.69, 2.02, 6.81], [-7.75, -0.3, 7.54], [-7.75, -1.88, 8.64], [-7.75, 2.51, 8.75], [-7.75, -0.46, 10.15], [-9.69, 1.99, 10.55], [-7.75, 1.38, 10.75], [-7.75, -1.37, 11.96], [-5.81, -1.96, 12.1], [-7.75, 0.48, 12.57], [-7.75, 2.02, 13.91], [-7.75, -2.43, 13.91], [-7.75, 0.48, 15.26], [-5.81, -1.96, 15.72], [-7.75, -1.37, 15.86], [-7.75, 1.37, 17.1], [-9.69, 1.96, 17.24], [-7.75, -0.48, 17.71], [-7.75, -2.02, 19.05], [-7.75, 2.43, 19.05], [-7.75, -0.48, 20.39], [-9.69, 1.96, 20.86], [-7.75, 1.37, 21.0], [-7.75, -1.37, 22.23], [-5.81, -1.96, 22.37], [-7.75, 0.48, 22.84], [-7.75, 2.02, 24.19], [-7.75, -2.43, 24.19], [-7.75, 0.48, 25.53], [-5.81, -1.96, 26.0], [-7.75, -1.37, 26.14], [-7.74, 1.45, 27.36], [-9.69, 2.07, 27.47], [-7.7, -0.29, 28.39], [-7.78, -2.02, 29.5], [-7.79, 2.61, 29.09], [-7.83, -1.02, 31.33], [-9.46, 1.21, 30.56], [-7.52, 0.89, 30.34], [-3.88, 1.46, 7.08], [-5.81, 2.02, 6.81], [-3.88, -0.3, 7.54], [-5.81, 3.24, 8.64], [-3.87, 2.51, 8.75], [-3.87, -0.46, 10.15], [-5.81, 1.99, 10.55], [-3.87, 1.38, 10.75], [-3.87, -1.37, 11.96], [-3.87, 3.16, 12.1], [-3.87, 0.48, 12.57], [-3.87, 2.02, 13.91], [-5.81, 2.69, 13.91], [-3.87, 0.48, 15.26], [-3.87, 3.16, 15.72], [-3.87, -1.37, 15.86], [-3.87, 1.37, 17.1], [-5.81, 1.96, 17.24], [-3.87, -0.48, 17.71], [-5.81, 3.1, 19.05], [-3.87, 2.43, 19.05], [-3.87, -0.48, 20.39], [-5.81, 1.96, 20.86], [-3.87, 1.37, 21.0], [-3.87, -1.37, 22.23], [-3.87, 3.16, 22.37], [-3.87, 0.48, 22.84], [-3.87, 2.02, 24.19], [-5.81, 2.69, 24.19], [-3.87, 0.48, 25.53], [-3.87, 3.16, 26.0], [-3.87, -1.37, 26.14], [-3.9, 1.42, 27.32], [-5.82, 2.01, 27.48], [-3.84, -0.41, 27.92], [-5.93, 3.32, 29.34], [-3.96, 2.62, 29.24], [-4.53, -0.23, 30.51], [-6.13, 2.2, 31.07], [-4.05, 1.57, 31.0], [-13.56, -3.66, 7.08], [-1.94, 2.02, 6.81], [-1.94, 4.82, 7.54], [-1.94, 3.24, 8.64], [-13.56, -2.61, 8.75], [-1.94, 4.66, 10.15], [-1.94, 1.99, 10.55], [-13.56, -3.74, 10.75], [-1.94, 3.75, 11.96], [-13.56, -1.96, 12.1], [-13.56, -4.64, 12.57], [-13.56, -3.1, 13.91], [-1.94, 2.69, 13.91], [-13.56, -4.64, 15.26], [-13.56, -1.96, 15.72], [-1.94, 3.75, 15.86], [-13.56, -3.75, 17.1], [-1.94, 1.96, 17.24], [-1.94, 4.64, 17.71], [-1.94, 3.1, 19.05], [-13.56, -2.69, 19.05], [-1.94, 4.64, 20.39], [-1.94, 1.96, 20.86], [-13.56, -3.75, 21.0], [-1.94, 3.75, 22.23], [-13.56, -1.96, 22.37], [-13.56, -4.64, 22.84], [-13.56, -3.1, 24.19], [-1.94, 2.69, 24.19], [-13.56, -4.64, 25.53], [-13.56, -1.96, 26.0], [-1.94, 3.75, 26.14], [-13.55, -3.79, 27.36], [-1.94, 1.93, 27.44], [-1.91, 4.6, 28.0], [-1.94, 2.98, 29.31], [-13.56, -2.82, 29.25], [-1.76, 4.25, 30.75], [-2.02, 1.51, 30.98], [-13.51, -4.1, 30.91], [-11.62, 1.46, 7.08], [-11.63, -3.1, 6.81], [-11.62, -0.3, 7.54], [-11.62, -1.88, 8.64], [-9.69, -2.61, 8.75], [-11.62, -0.46, 10.15], [-11.62, -3.13, 10.55], [-11.62, 1.38, 10.75], [-11.62, -1.37, 11.96], [-9.69, -1.96, 12.1], [-11.62, 0.48, 12.57], [-9.69, -3.1, 13.91], [-11.62, -2.43, 13.91], [-11.62, 0.48, 15.26], [-9.69, -1.96, 15.72], [-11.62, -1.37, 15.86], [-11.62, 1.37, 17.1], [-11.62, -3.16, 17.24], [-11.62, -0.48, 17.71], [-11.62, -2.02, 19.05], [-9.69, -2.69, 19.05], [-11.62, -0.48, 20.39], [-11.62, -3.16, 20.86], [-11.62, 1.37, 21.0], [-11.62, -1.37, 22.23], [-9.69, -1.96, 22.37], [-11.62, 0.48, 22.84], [-9.69, -3.1, 24.19], [-11.62, -2.43, 24.19], [-11.62, 0.48, 25.53], [-9.69, -1.96, 26.0], [-11.62, -1.37, 26.14], [-11.6, 1.4, 27.37], [-11.61, -3.16, 27.45], [-11.56, -0.43, 28.12], [-11.63, -2.09, 29.37], [-9.65, -2.64, 29.24], [-11.97, -1.12, 31.03], [-11.51, -3.75, 30.68], [-11.5, 0.77, 30.69], [-14.06, -2.77, 44.41], [-12.05, -4.02, 44.32], [-12.33, -1.2, 43.78], [-14.72, -1.23, 43.77], [-11.63, -2.87, 42.29], [-14.01, -2.91, 42.08], [-14.28, -0.05, 41.65], [-12.3, -1.36, 41.44], [-13.57, -1.71, 40.05], [-11.59, -3.03, 39.87], [-11.85, -0.18, 39.4], [-14.24, -0.2, 39.21], [-11.13, -1.85, 37.83], [-13.52, -1.88, 37.65], [-11.85, -4.14, 37.18], [-11.81, -0.34, 37.01], [-13.06, -0.69, 35.59], [-11.09, -1.99, 35.45], [-13.77, -2.97, 34.99], [-11.78, -4.29, 34.77], [-10.61, -0.81, 33.48], [-12.96, -0.77, 33.1], [-2.09, 3.31, 32.56], [-13.65, -3.05, 32.83], [-4.86, 3.63, 44.41], [-2.85, 2.38, 44.32], [-1.19, 0.08, 43.78], [-3.59, 0.05, 43.77], [-2.43, 3.53, 42.29], [-4.81, 3.49, 42.08], [-3.14, 1.23, 41.65], [-1.17, -0.08, 41.44], [-2.43, -0.43, 40.05], [-2.39, 3.37, 39.87], [-0.72, 1.1, 39.4], [-3.1, 1.08, 39.21], [-1.93, 4.55, 37.83], [-2.38, -0.6, 37.65], [-2.64, 2.25, 37.17], [-0.67, 0.93, 37.0], [-1.92, 0.58, 35.59], [-1.88, 4.41, 35.4], [-4.56, 3.4, 34.96], [-2.57, 2.07, 34.78], [-13.02, -4.62, 33.39], [-1.91, 0.5, 33.12], [-4.5, -0.8, 32.5], [-4.35, 3.25, 32.73], [-7.28, -0.21, 44.41], [-5.27, -1.46, 44.32], [-5.55, 1.36, 43.78], [-7.94, 1.33, 43.77], [-4.85, -0.31, 42.29], [-7.23, -0.35, 42.08], [-7.5, 2.51, 41.65], [-5.52, 1.2, 41.44], [-6.79, 0.85, 40.05], [-4.81, -0.47, 39.87], [-5.07, 2.38, 39.4], [-7.46, 2.36, 39.21], [-4.35, 0.71, 37.83], [-6.74, 0.68, 37.65], [-5.06, -1.6, 37.16], [-5.02, 2.2, 36.98], [-6.28, 1.84, 35.59], [-4.3, 0.52, 35.39], [-6.99, -0.46, 34.91], [-5.01, -1.81, 34.73], [-3.84, 1.72, 33.4], [-6.23, 1.63, 33.14], [-9.02, 0.66, 32.65], [-6.89, -0.7, 32.47], [-11.64, 1.07, 44.41], [-9.63, -0.18, 44.32], [-7.97, -2.48, 43.78], [-10.37, -2.51, 43.77], [-9.2, 0.97, 42.29], [-11.59, 0.93, 42.08], [-9.92, -1.33, 41.65], [-7.95, -2.64, 41.44], [-9.21, -2.99, 40.05], [-9.17, 0.81, 39.87], [-7.5, -1.46, 39.4], [-9.88, -1.48, 39.21], [-8.71, 1.99, 37.83], [-9.16, -3.16, 37.65], [-9.42, -0.31, 37.19], [-7.44, -1.62, 36.98], [-8.69, -1.98, 35.62], [-8.66, 1.81, 35.42], [-11.36, 0.87, 35.02], [-9.37, -0.47, 34.81], [-6.27, -2.18, 33.37], [-8.68, -2.09, 33.22], [-11.36, -3.02, 32.67], [-11.29, 0.84, 32.84]], "largest_force_eV_per_A": 0.053}, "notes_on_the_results": {"warnings": ["The Fermi level has reached r²SCAN's own conduction band, whose carriers hold it back, so the barriers are less sure. The edges are read just behind the relaxed atoms."]}, "run_times": ["structure search with the learned potential PET-MAD and D3 (256 atoms): 623 s on 16 vCPUs (AMD EPYC).", "r²SCAN+rVV10 potentials and edges of a bulk crystal in our DFT code (16 atoms): 6 s on 16 vCPUs (AMD EPYC).", "HSE06 band edges of a bulk crystal in our DFT code (16 atoms): 13 s on 16 vCPUs (AMD EPYC).", "r²SCAN+rVV10 relaxation of a slab in our DFT code, 4 runs (96 to 256 atoms): 127 to 4,512 s each on 16 vCPUs (Intel Xeon).", "r²SCAN+rVV10 single point of a slab in our DFT code (256 atoms): 266 s on 60 vCPUs (AMD EPYC).", "r²SCAN+rVV10 single point of a slab in our DFT code, 2 runs (96 to 160 atoms): 34 to 225 s each on 16 vCPUs (Intel Xeon)."]}